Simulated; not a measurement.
{"series": "Selective deposition: Mo(NMe₂)₄ [tetrakis(dimethylamido)molybdenum] on a layer of Hacac [acetylacetone (enol)] on each surface", "what_changes": "the surface", "about": "These values are gathered from the members' own records, and the series may have further members that aren't given here. A pair of members is compared in the methods that have both. The methods disagree on it if two put it in opposite orders, each by more than any stated margin, and it's otherwise too close to tell if one is within that margin. Signs are counted likewise. A percentage is null where the mean size is within the margin. Agreement between methods doesn't show that they're right.", "quantities": [{"quantity": "the whole precursor's adsorption energy on the full layer, in eV", "methods_and_checks": ["Plane-wave PAW DFT on slabs in the DFT code. Learned potentials proposed the structures, r²SCAN+rVV10 converged them, and any other method is a single point on those. Energies have no zero-point terms. Each member has the fastest of its searched reactions, by transition-state theory at 250 °C and 10 Pa, so the sort can change along the series. A product can fall back until its by-product leaves, or until a further step uses it up, which is assumed to take a second. An H atom that splits off an arriving molecule on a metal is assumed not to return. The layer is one packing in a small periodic cell, on an ideal slab, and a missing molecule repeats in every cell. A real layer has a range of gaps, and boundaries and dirt, and can spread aside to make room. A co-reactant can also change it, as by hydrolysing a silane's remaining ligands. So these numbers don't say whether a real film grows. No barrier in a layer has been checked against a measurement. Forty cases on layers were searched again, from another seed and with twice the effort. In r²SCAN+rVV10, 76 bound states moved by 0.06 eV on average (5% of the binding), and three were lower by 0.2 to 0.9 eV. 126 reactions' tops moved by 0.15 eV (13% of their mean distance from the gas's level): 12 were lower by 0.2 to 1.3 eV, and 14 higher by 0.2 to 1.0. So the fastest rate at 250 °C moved over a hundredfold on 17 of 75 faces. Both searches share their potentials and their rules for sites, and can miss the same path. These are calculated steps on ideal slabs, and no forecast of whether or where a film grows, even where the methods agree. A rule that we built on such steps called 22 of 50 published cases of selective deposition rightly (44%), where always saying “no selectivity” gets 25."], "members": [{"member": "amorphous Si₃N₄ with 4.3 NH₂ and 4.3 NH per nm²", "r²SCAN+rVV10": -0.94, "rev-vdW-DF2": -0.87, "optB88-vdW": -1.16, "HSE06-D3(BJ)": -0.54}, {"member": "bare Mo(110)", "r²SCAN+rVV10": -0.73, "rev-vdW-DF2": -0.62, "optB88-vdW": -0.89}, {"member": "bare TiN(100)", "r²SCAN+rVV10": -0.56, "rev-vdW-DF2": -0.49, "optB88-vdW": -0.75}, {"member": "bare W(110)", "r²SCAN+rVV10": -0.73, "rev-vdW-DF2": -0.65, "optB88-vdW": -0.89}]}, {"quantity": "the energy of the fastest reaction's top on the full layer, from the reactants, in eV", "methods_and_checks": ["Plane-wave PAW DFT on slabs in the DFT code. Learned potentials proposed the structures, r²SCAN+rVV10 converged them, and any other method is a single point on those. Energies have no zero-point terms. Each member has the fastest of its searched reactions, by transition-state theory at 250 °C and 10 Pa, so the sort can change along the series. A product can fall back until its by-product leaves, or until a further step uses it up, which is assumed to take a second. An H atom that splits off an arriving molecule on a metal is assumed not to return. The layer is one packing in a small periodic cell, on an ideal slab, and a missing molecule repeats in every cell. A real layer has a range of gaps, and boundaries and dirt, and can spread aside to make room. A co-reactant can also change it, as by hydrolysing a silane's remaining ligands. So these numbers don't say whether a real film grows. No barrier in a layer has been checked against a measurement. Forty cases on layers were searched again, from another seed and with twice the effort. In r²SCAN+rVV10, 76 bound states moved by 0.06 eV on average (5% of the binding), and three were lower by 0.2 to 0.9 eV. 126 reactions' tops moved by 0.15 eV (13% of their mean distance from the gas's level): 12 were lower by 0.2 to 1.3 eV, and 14 higher by 0.2 to 1.0. So the fastest rate at 250 °C moved over a hundredfold on 17 of 75 faces. Both searches share their potentials and their rules for sites, and can miss the same path. These are calculated steps on ideal slabs, and no forecast of whether or where a film grows, even where the methods agree. A rule that we built on such steps called 22 of 50 published cases of selective deposition rightly (44%), where always saying “no selectivity” gets 25."], "members": [{"member": "amorphous Si₃N₄ with 4.3 NH₂ and 4.3 NH per nm²", "note": "[C₅H₇O₂]* + Mo(NMe₂)₄ → NMe₂* + [C₅H₇O₂]Mo(NMe₂)₃, where the inhibitor's group is in square brackets. Its top is a constrained structure, and no saddle.", "r²SCAN+rVV10": 4.48, "rev-vdW-DF2": 4.61, "optB88-vdW": 4.34, "HSE06-D3(BJ)": 5.23}, {"member": "bare Mo(110)", "note": "Mo(NMe₂)₄ → C₈H₂₃MoN₄* + H*, by C–H scission. Its product has a MoC₈H₂₃N₄ with no bond to the face or the layer. Whether that would stay wasn't calculated.", "r²SCAN+rVV10": 1.56, "rev-vdW-DF2": 1.65, "optB88-vdW": 1.34}, {"member": "bare TiN(100)", "note": "Mo(NMe₂)₄ → C₈H₂₃MoN₄* + H*, by C–H scission, on the face's metal atoms. Its top is a constrained structure, and no saddle.", "r²SCAN+rVV10": 3.04, "rev-vdW-DF2": 3.15, "optB88-vdW": 2.87}, {"member": "bare W(110)", "note": "Mo(NMe₂)₄ → C₈H₂₃MoN₄* + H*, by C–H scission. Its product has a MoC₈H₂₃N₄ with no bond to the face or the layer. Whether that would stay wasn't calculated.", "r²SCAN+rVV10": 0.99, "rev-vdW-DF2": 1.17, "optB88-vdW": 0.95}]}, {"quantity": "the whole precursor's adsorption energy on the layer with one molecule missing, in eV", "methods_and_checks": ["Plane-wave PAW DFT on slabs in the DFT code. Learned potentials proposed the structures, r²SCAN+rVV10 converged them, and any other method is a single point on those. Energies have no zero-point terms. Each member has the fastest of its searched reactions, by transition-state theory at 250 °C and 10 Pa, so the sort can change along the series. A product can fall back until its by-product leaves, or until a further step uses it up, which is assumed to take a second. An H atom that splits off an arriving molecule on a metal is assumed not to return. The layer is one packing in a small periodic cell, on an ideal slab, and a missing molecule repeats in every cell. A real layer has a range of gaps, and boundaries and dirt, and can spread aside to make room. A co-reactant can also change it, as by hydrolysing a silane's remaining ligands. So these numbers don't say whether a real film grows. No barrier in a layer has been checked against a measurement. Forty cases on layers were searched again, from another seed and with twice the effort. In r²SCAN+rVV10, 76 bound states moved by 0.06 eV on average (5% of the binding), and three were lower by 0.2 to 0.9 eV. 126 reactions' tops moved by 0.15 eV (13% of their mean distance from the gas's level): 12 were lower by 0.2 to 1.3 eV, and 14 higher by 0.2 to 1.0. So the fastest rate at 250 °C moved over a hundredfold on 17 of 75 faces. Both searches share their potentials and their rules for sites, and can miss the same path. These are calculated steps on ideal slabs, and no forecast of whether or where a film grows, even where the methods agree. A rule that we built on such steps called 22 of 50 published cases of selective deposition rightly (44%), where always saying “no selectivity” gets 25."], "members": [{"member": "amorphous Si₃N₄ with 4.3 NH₂ and 4.3 NH per nm²", "r²SCAN+rVV10": -1.03, "rev-vdW-DF2": -0.99, "optB88-vdW": -1.26, "HSE06-D3(BJ)": -0.55}, {"member": "bare Mo(110)", "r²SCAN+rVV10": -0.92, "rev-vdW-DF2": -0.83, "optB88-vdW": -1.13}, {"member": "bare TiN(100)", "r²SCAN+rVV10": -0.69, "rev-vdW-DF2": -0.45, "optB88-vdW": -0.83}, {"member": "bare W(110)", "note": "It binds more strongly beyond a barrier to its entry.", "r²SCAN+rVV10": -1.14, "rev-vdW-DF2": -1.0, "optB88-vdW": -1.26}]}, {"quantity": "the energy of the fastest reaction's top on the layer with one molecule missing, from the reactants, in eV", "methods_and_checks": ["Plane-wave PAW DFT on slabs in the DFT code. Learned potentials proposed the structures, r²SCAN+rVV10 converged them, and any other method is a single point on those. Energies have no zero-point terms. Each member has the fastest of its searched reactions, by transition-state theory at 250 °C and 10 Pa, so the sort can change along the series. A product can fall back until its by-product leaves, or until a further step uses it up, which is assumed to take a second. An H atom that splits off an arriving molecule on a metal is assumed not to return. The layer is one packing in a small periodic cell, on an ideal slab, and a missing molecule repeats in every cell. A real layer has a range of gaps, and boundaries and dirt, and can spread aside to make room. A co-reactant can also change it, as by hydrolysing a silane's remaining ligands. So these numbers don't say whether a real film grows. No barrier in a layer has been checked against a measurement. Forty cases on layers were searched again, from another seed and with twice the effort. In r²SCAN+rVV10, 76 bound states moved by 0.06 eV on average (5% of the binding), and three were lower by 0.2 to 0.9 eV. 126 reactions' tops moved by 0.15 eV (13% of their mean distance from the gas's level): 12 were lower by 0.2 to 1.3 eV, and 14 higher by 0.2 to 1.0. So the fastest rate at 250 °C moved over a hundredfold on 17 of 75 faces. Both searches share their potentials and their rules for sites, and can miss the same path. These are calculated steps on ideal slabs, and no forecast of whether or where a film grows, even where the methods agree. A rule that we built on such steps called 22 of 50 published cases of selective deposition rightly (44%), where always saying “no selectivity” gets 25."], "members": [{"member": "amorphous Si₃N₄ with 4.3 NH₂ and 4.3 NH per nm²", "note": "N–H* + Mo(NMe₂)₄ → N–Mo(NMe₂)₃* + HNMe₂.", "r²SCAN+rVV10": 2.64, "rev-vdW-DF2": 2.9, "optB88-vdW": 2.45, "HSE06-D3(BJ)": 2.97}, {"member": "bare Mo(110)", "note": "Mo(NMe₂)₄ → C₈H₂₃MoN₄* + H*, by C–H scission.", "r²SCAN+rVV10": 0.06, "rev-vdW-DF2": 0.16, "optB88-vdW": -0.09}, {"member": "bare TiN(100)", "note": "[C₅H₇O₂]* + Mo(NMe₂)₄ → NMe₂* + [C₅H₇O₂]Mo(NMe₂)₃*, where the inhibitor's group is in square brackets. Somewhere on its path other bonds changed too, or an inhibitor was pushed up.", "r²SCAN+rVV10": 1.57, "rev-vdW-DF2": 2.14, "optB88-vdW": 1.69}, {"member": "bare W(110)", "note": "Mo(NMe₂)₄ → C₈H₂₃MoN₄* + H*, by C–H scission.", "r²SCAN+rVV10": -0.49, "rev-vdW-DF2": -0.35, "optB88-vdW": -0.54}]}]}